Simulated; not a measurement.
{"formula": "Ba6La2Al4O15", "space_group": "P2/c", "property": "orbital make-up of the electronic states", "method": {"name": "r²SCAN, with Löwdin's projections of the states", "program": "our DFT code", "known_error": "In our tests on 61 crystals, our DFT code and VASP agreed within 0.05 eV on a centre and 1 point on a share nine times in ten, but another choice of orbitals often changes a share by 10 to 60% of itself, and typically moves a centre by 0.1 eV, or by 0.3 for an early metal's d and 0.7 for a metal's p."}, "notes": ["Our DFT code projects the states on free atoms' orbitals, made orthogonal by Löwdin's method, and our own script averages over energy, so counts and shares are approximate.", "A shell's centre is the mean energy of the middle 80% of its filled states, over all its element's atoms, and its marks are the means around their 10% and 90% points. Its count includes its share of the bonds, so a formally empty shell has one too.", "What a shell has below the lowest energy that is counted, as in the 2s bands of N, O and F, is left out, so its count can be short.", "Energies are from the valence-band top, and states are counted down to −12 eV, or −17 for Ba 5p. A shell may have gaps between its marks, so its centre is a mean and needn't be a level. Weight in a distant band can pull a mark far out, and the centre too.", "The shares of the highest filled and the lowest empty state are means over any states that are degenerate with them. Those within 0.3 eV can differ, since a flatter band nearby can outweigh that state.", "The rest of the states lies in shells that aren't named, such as most elements' outer s, or in no orbital, as between the atoms. At the lowest empty state it is so large that the named shells are a poor description. Most metals' empty p shells aren't projected on, so their neighbours' counts and shares take in part of that weight.", "The empty d shell of Ba is projected on for the shares, and not for the counts.", "The d shells of Ba and La are wide enough to take in part of the neighbours' states, so their weight in the filled states can be too high.", "The f shell of La is empty in the free atom, so its count is mixed in from other states, and its weight in the filled states depends much on the projection.", "r²SCAN puts the empty f levels of La too low, so their share of the lowest empty states can be too high.", "These states are calculated without spin–orbit coupling, which would split Ba 5p.", "The remaining notes are on the crystal's structure and ground state.", "The gap in r²SCAN is typically 20 to 30% too narrow, by our tests."], "structure": {"cell": {"a": 8.005, "b": 5.995, "c": 18.671, "beta": 91.23}, "sites": [["Ba", "2e", 0, 0.2168, 0.25], ["Ba", "2f", 0.5, 0.1665, 0.25], ["Ba", "4g", 0.0338, 0.2536, 0.5929], ["Ba", "4g", 0.494, 0.2596, 0.5847], ["La", "4g", 0.246, 0.2472, 0.4104], ["Al", "4g", 0.2192, 0.2806, 0.765], ["Al", "4g", 0.2478, 0.2454, 0.0598], ["O", "2e", 0, 0.7071, 0.25], ["O", "4g", 0.0635, 0.266, 0.1109], ["O", "4g", 0.2354, 0.4717, 0.9976], ["O", "4g", 0.2379, 0.0071, 0.5102], ["O", "4g", 0.2481, 0.0773, 0.834], ["O", "4g", 0.2702, 0.4561, 0.3005], ["O", "4g", 0.303, 0.1833, 0.6859], ["O", "4g", 0.4536, 0.2599, 0.0968]], "relaxed_in": "r²SCAN", "starting_structure": "a guess, made by putting other elements into another crystal's structure, and relaxing or resizing it with learned potentials"}, "values": {"filled_shells": {"Ba 5p": {"electrons_per_atom": 5.9, "centre_eV": -10.62, "lower_mark_eV": -11.0, "upper_mark_eV": -9.8}, "La 5d": {"electrons_per_atom": 1.3, "centre_eV": -2.14, "lower_mark_eV": -6.0, "upper_mark_eV": -0.8}, "La 4f": {"electrons_per_atom": 0.3, "centre_eV": -1.16, "lower_mark_eV": -2.7, "upper_mark_eV": -0.4}, "Al 3p": {"electrons_per_atom": 0.8, "centre_eV": -2.32, "lower_mark_eV": -5.7, "upper_mark_eV": -1.1}, "O 2p": {"electrons_per_atom": 5.2, "centre_eV": -1.34, "lower_mark_eV": -3.1, "upper_mark_eV": -0.3}}, "shares_within_0.3_eV_of_the_valence_band_top_percent": {"O 2p": 93, "Ba 5d": 3, "the rest": 3}, "shares_within_0.3_eV_of_the_conduction_band_bottom_percent": {"Ba 5d": 51, "La 5d": 12, "O 2p": 6, "La 4f": 3, "Al 3p": 2, "the rest": 25}, "shares_of_the_highest_filled_state_percent": {"O 2p": 94, "Ba 5d": 2, "La 4f": 1, "the rest": 3}, "shares_of_the_lowest_empty_state_percent": {"Ba 5d": 35, "La 5d": 8, "O 2p": 4, "La 4f": 2, "Al 3p": 2, "the rest": 48}}, "ground_state": {"method": "r²SCAN", "program": "our DFT code", "energy_above_hull_meV_per_atom": 0, "magnetic_order": "none"}, "notes_on_the_results": {"notes": ["The highest energy at which Ba 5p holds most of the states is −10.20 eV, and the next band begins 5.40 eV above that."]}, "run_times": {"this_property": ["Our DFT code, r²SCAN single point with density of states, 2 runs (54 atoms, 45 k-points, 210-point k-mesh for the density of states): 3.5 to 3.8 min each on 16 vCPUs (AMD EPYC).", "Of these, the runs added for the analysis of the shells (methods run: r²SCAN) used 56 vCPU-minutes.", "Of these, the runs added for the analysis of the band edges (methods run: r²SCAN) used 61 vCPU-minutes.", "A calculation may also rest on runs that weren't added for it."]}}